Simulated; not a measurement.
{"material": "P4/mbm Hf₃Ge₂(110) on R-3 ZnTiO₃(10-14)", "family": "metals on semiconductors and insulators", "design": {"substrate": "ZnTiO3", "film": "Hf3Ge2", "fit": 1}, "method": "One abrupt interface between two stoichiometric slabs in vacuum, at 0 K, with the film strained to the substrate. Each crystal was relaxed beforehand in r²SCAN+rVV10 in VASP. The learned potential PET-MAD ranked its faces and endings, and with D3 chose the arrangement, and but for a ferromagnet set the film's thinning and inner displacements and each slab's far face, which DFT holds as they are. r²SCAN+rVV10 in our DFT code (PAW, 480 eV, dipole correction) relaxed up to 6 Å on each side of the interface, and the same atoms of each slab alone, for up to three pairs of endings. The values are those of the pair with the highest work of separation less what its two cuts cost in the potential. Band edges are those of the unstrained bulk crystals in HSE06, plus any spin–orbit shift from r²SCAN in VASP, lined up by the atoms' potentials in each slab's middle, and followed to the interface along any field there.", "check_against_measurements": {"summary": "The barriers were compared with published measurements on 249 pairs, whatever face was measured and with a pair's two barriers related by its measured gap, and were 0.45 eV off for electrons and 0.53 for holes (root mean square), with the largest misses on wide gaps. Their differences between two substrates under one metal beat predicting none, though for electrons only narrowly without the gaps of over 5 eV, but those between two metals on one substrate didn't: they were 0.44 eV off against 0.38, though 70% of those measured at 0.2 eV or more had the right sign. The works were compared with those of 62 pairs, mostly from liquid drops on ceramics or glass and then raised by 28% (the median by which the solid metals' calculated surface energies exceed their liquids' measured surface tensions), and were 0.76 J/m² too high on average, most of all on nitrides, SiC and diamond, and their differences were worse than predicting none (1.04 against 0.54 J/m²). The dipole is unchecked. Where two metals' barriers were calculated to differ by 0.65 eV or more, the measured difference was typically a third of that, so a ranking of metals is the calculation's, and may not hold in real contacts. The 25 electron barriers that were calculated at 0.6 eV or less, with 1.5 eV or more for holes, were 0.5 eV too low on average. About a fifth of the library was added after this comparison: most of its magnets, ordered alloys and semimetals, every crystal of over 24 atoms, and those with Pr, Nd or a noble gas. Eleven electron barriers with those metals, seven of them Cr's, were then 0.77 eV off, or 0.43 without Cr on BN, which was 2.2 eV too low. Three more were stopped unfinished.", "properties": {"electron barrier": {"bar": "missed, with an error in a change of substrate of 0.63 eV, against a bar of 0.40 and 1.31 for predicting no change", "least_change_taken_as_resolved": "0.65 eV"}, "hole barrier": {"bar": "missed, with an error in a change of substrate of 0.80 eV, against a bar of 0.40 and 1.71 for predicting no change", "least_change_taken_as_resolved": "0.8 eV"}}, "failed": {"a barrier's change between two metals on one substrate": "an error of 0.44 eV, against a bar of 0.40 and 0.38 for predicting no change", "work of separation": "an error in a change of 1.04 J/m², against a bar of 0.45 and 0.54 for predicting no change"}}, "warnings": ["Nothing tests whether the two crystals would react, or whether this interface could be grown. Other faces, endings or oxygen contents can give very different values."], "caution": "Some of these results are doubtful; see the notes after them.", "substrate": {"formula": "ZnTiO3", "space_group": "R-3", "lattice_lengths_A": [5.069, 5.069, 13.822], "face": "(10-14)", "cells_in_the_ending": 1, "outer_planes_before_relaxing": "O, O₂ at 0.7 Å, ZnTi at 1.1 Å, ZnTi at 1.5 Å", "hse06_gap_eV": 4.76, "spin_orbit_coupling_included": true, "bare_ionisation_energy_eV": 8.35, "bare_electron_affinity_eV": 3.59}, "film": {"formula": "Hf3Ge2", "space_group": "P4/mbm", "lattice_lengths_A": [7.088, 7.088, 3.684], "face": "(110)", "cells_in_the_ending": 1, "outer_planes_before_relaxing": "Ge, Hf at 0.4 Å, Hf₂ at 1.2 Å, Hf at 2.0 Å", "bare_work_function_eV": 4.44}, "fit": "2 cells of Hf₃Ge₂(110) on 2 of ZnTiO₃(10-14), with [001] along [20-2-1], in 75.5 Å² and 200 atoms; the film is strained by +1.1% and +1.1% in the plane and −0.6% along its normal", "values": {"electron_barrier_eV": 0.83, "hole_barrier_eV": 3.94, "work_of_separation_J_per_m2": 2.77, "shortest_distance_across_A": 1.99, "interface_dipole_eV": 0.02}, "standard_errors": {}, "definitions": {"electron_barrier_eV": "The substrate's conduction edge less the Fermi level.", "hole_barrier_eV": "The Fermi level less the substrate's valence edge.", "work_of_separation_J_per_m2": "The energy to part the interface into two relaxed slabs, with the film still strained.", "shortest_distance_across_A": "The shortest distance between an atom of the substrate and one of the film.", "interface_dipole_eV": "How far joining raises the film's levels against the substrate's, from where a common vacuum level puts them."}, "search": ["the learned potential PET-MAD, with D3's dispersion, relaxed 32 placings of 3 pairs of endings, and has a work of separation of 2.73 J/m² for this one", "ZnTiO₃ ends, before relaxing and in one cell of its face, in O, O₂ at 0.7 Å, ZnTi at 1.1 Å, ZnTi at 1.5 Å", "Hf₃Ge₂ ends, before relaxing and in one cell of its face, in Ge, Hf at 0.4 Å, Hf₂ at 1.2 Å, Hf at 2.0 Å"], "other_endings": ["in the same DFT with Hf₃Ge₂ ending in Hf₂Ge₂, Ge at 1.3 Å, Hf at 1.7 Å, Hf₂ at 2.5 Å, which ranks 1.03 J/m² behind: electron barrier 0.87 eV, hole barrier 3.89 eV, dipole −0.22 eV and work of separation 1.75 J/m²", "in the same DFT with Hf₃Ge₂ ending in HfGe, Ge at 1.3 Å, Hf at 1.7 Å, Hf₂ at 2.5 Å, which ranks 1.33 J/m² behind: electron barrier 1.06 eV, hole barrier 3.70 eV, dipole −0.35 eV and work of separation 1.38 J/m²"], "bonding": "shortest distance across 1.99 Å (Ge–O, the film's atom first); contacts within 1.17 times their covalent radii and 0.7 Å of both atoms' shortest: Ge–O 1.3 per nm² at 1.99 Å, Hf–O 14.6 per nm² at 2.06–2.21 Å, Ge–Zn 2.6 per nm² at 2.48–2.51 Å, Ge–Ti 2.6 per nm² at 2.56–2.87 Å", "structure": {"cell_A": [[0.0, 7.449, 0.0], [-10.139, 0.0, 0.0], [0.0, 0.0, 48.0]], "symbols": "O O O Ti Zn Zn Ti O O O O O O Ti Zn Zn Ti O O O O O O Ti Zn Zn Ti O O O O O O Ti Zn Zn Ti O O O O O O Ti Zn Zn Ti O O O O O O Ti Zn Zn Ti O O O O O O Ti Zn Zn Ti O O O O O O Ti Zn Zn Ti O O O O O O Ti Zn Zn Ti O O O O O O Ti Zn Zn Ti O O O O O O Ti Zn Zn Ti O O O O O O Ti Zn Zn Ti O O O O O O Ti Zn Zn Ti O O O O O O Ti Zn Zn Ti O O O Hf Hf Ge Ge Ge Hf Hf Hf Hf Ge Hf Hf Ge Ge Ge Hf Hf Hf Hf Ge Hf Hf Ge Ge Ge Hf Hf Hf Hf Ge Hf Hf Ge Ge Ge Hf Hf Hf Hf Ge Hf Hf Ge Ge Ge Hf Hf Hf Hf Ge Hf Hf Ge Ge Ge Hf Hf Hf Hf Ge", "substrate_atoms": 140, "positions_from_the_learned_potential_A": [[-1.58, 0.07, 7.41], [-0.71, 4.83, 8.09], [-4.32, 1.16, 8.09], [-5.32, 6.61, 8.36], [-5.19, 2.86, 8.56], [-2.48, 4.57, 8.95], [-2.69, 0.66, 8.7], [-3.49, 6.26, 8.91], [-1.97, 2.45, 9.1], [-1.08, 7.14, 9.9], [-4.1, 3.59, 10.06], [-3.29, 0.89, 10.77], [-1.72, 4.52, 10.88], [-2.57, 2.58, 11.07], [-2.56, 6.35, 11.19], [-5.11, 0.45, 11.45], [-5.09, 4.13, 11.57], [-0.88, 2.24, 11.79], [-4.37, 5.84, 11.86], [-3.54, 3.18, 12.58], [-1.55, 7.0, 12.78], [-0.7, 4.36, 13.49], [-4.22, 0.5, 13.53], [-5.07, 6.08, 13.8], [-5.07, 2.29, 13.88], [-2.53, 3.91, 14.19], [-2.53, 0.12, 14.27], [-3.39, 5.7, 14.55], [-1.83, 1.84, 14.58], [-0.98, 6.65, 15.3], [-4.09, 3.0, 15.49], [-3.23, 0.36, 16.21], [-1.68, 3.95, 16.24], [-2.53, 2.08, 16.52], [-2.53, 5.74, 16.59], [-5.07, 7.36, 16.91], [-5.07, 3.57, 16.98], [-0.85, 1.7, 17.26], [-4.37, 5.29, 17.3], [-3.52, 2.65, 18.01], [-1.55, 6.45, 18.21], [-0.7, 3.81, 18.92], [-4.22, 7.4, 18.96], [-5.07, 5.53, 19.24], [-5.07, 1.74, 19.31], [-2.53, 3.36, 19.63], [-2.53, 7.02, 19.7], [-3.39, 5.15, 19.98], [-1.83, 1.29, 20.01], [-1.01, 6.1, 20.73], [-4.08, 2.45, 20.97], [-3.25, 7.27, 21.71], [-1.69, 3.41, 21.66], [-2.56, 1.53, 21.98], [-2.56, 5.19, 21.97], [-5.1, 6.87, 22.31], [-5.08, 3.01, 22.44], [-0.84, 1.15, 22.74], [-4.38, 4.82, 22.83], [-3.47, 2.08, 23.51], [-1.53, 5.93, 23.58], [-0.61, 3.28, 24.21], [-4.11, 6.73, 25.14], [-5.16, 4.99, 24.65], [-4.84, 1.71, 25.16], [-2.2, 2.59, 25.21], [-2.39, 5.95, 25.17], [-3.33, 4.3, 25.36], [-2.06, 7.2, 26.74], [-0.93, 5.1, 26.03], [-6.65, 0.07, 7.41], [-5.78, 4.83, 8.09], [-9.39, 1.16, 8.09], [-0.25, 6.61, 8.36], [-0.13, 2.86, 8.56], [-7.55, 4.57, 8.95], [-7.76, 0.66, 8.7], [-8.56, 6.26, 8.91], [-7.04, 2.45, 9.1], [-6.15, 7.14, 9.9], [-9.17, 3.59, 10.06], [-8.35, 0.89, 10.77], [-6.78, 4.52, 10.88], [-7.64, 2.58, 11.07], [-7.63, 6.35, 11.19], [-0.04, 0.45, 11.45], [-0.02, 4.13, 11.57], [-5.95, 2.24, 11.79], [-9.44, 5.84, 11.86], [-8.61, 3.18, 12.58], [-6.62, 7.0, 12.78], [-5.77, 4.36, 13.49], [-9.29, 0.5, 13.53], [-10.14, 6.08, 13.8], [-10.14, 2.29, 13.88], [-7.6, 3.91, 14.19], [-7.6, 0.12, 14.27], [-8.46, 5.7, 14.55], [-6.9, 1.84, 14.58], [-6.05, 6.65, 15.3], [-9.16, 3.0, 15.49], [-8.3, 0.36, 16.21], [-6.75, 3.95, 16.24], [-7.6, 2.08, 16.52], [-7.6, 5.74, 16.59], [-10.14, 7.36, 16.91], [-10.14, 3.57, 16.98], [-5.92, 1.7, 17.26], [-9.44, 5.29, 17.3], [-8.59, 2.65, 18.01], [-6.62, 6.45, 18.21], [-5.77, 3.81, 18.92], [-9.29, 7.4, 18.96], [-10.14, 5.53, 19.24], [-10.14, 1.74, 19.31], [-7.6, 3.36, 19.63], [-7.6, 7.02, 19.7], [-8.46, 5.15, 19.98], [-6.9, 1.29, 20.01], [-6.06, 6.09, 20.77], [-9.13, 2.41, 20.91], [-8.27, 7.25, 21.7], [-6.72, 3.44, 21.69], [-7.58, 1.53, 21.95], [-7.56, 5.24, 21.99], [-0.01, 6.88, 22.22], [-0.01, 3.02, 22.34], [-5.9, 1.17, 22.68], [-9.39, 4.76, 22.59], [-8.54, 2.1, 23.44], [-6.52, 6.09, 24.02], [-5.86, 3.25, 24.27], [-9.29, 6.89, 24.5], [-9.95, 4.98, 24.43], [-10.08, 1.26, 24.68], [-7.59, 2.74, 25.12], [-7.74, 6.59, 25.53], [-8.33, 4.6, 25.17], [-6.18, 7.13, 26.78], [-5.61, 4.53, 26.48], [-2.06, 7.23, 40.34], [-5.79, 7.23, 40.34], [-0.17, 5.37, 40.59], [-7.68, 5.37, 40.59], [-3.93, 5.36, 39.44], [-9.0, 7.23, 38.98], [-6.45, 5.37, 38.05], [-1.4, 5.37, 38.05], [-3.93, 7.23, 37.32], [-8.99, 5.37, 36.91], [-7.27, 7.23, 35.59], [-0.58, 7.23, 35.59], [-5.25, 5.37, 35.59], [-2.6, 5.37, 35.59], [-8.99, 5.37, 34.29], [-3.93, 7.23, 33.89], [-1.39, 5.37, 33.1], [-6.46, 5.37, 33.1], [-8.99, 7.23, 32.3], [-3.92, 5.36, 31.92], [-2.24, 7.23, 30.63], [-5.61, 7.23, 30.63], [-0.22, 5.36, 30.63], [-7.64, 5.37, 30.65], [-3.88, 5.45, 29.18], [-9.04, 7.31, 29.08], [-6.4, 5.46, 28.14], [-1.33, 5.54, 28.01], [-4.11, 7.37, 27.18], [-8.84, 5.25, 27.39], [-2.06, 3.51, 40.34], [-5.79, 3.5, 40.34], [-0.17, 1.64, 40.59], [-7.68, 1.64, 40.59], [-3.93, 1.64, 39.44], [-9.0, 3.5, 38.98], [-6.45, 1.64, 38.05], [-1.4, 1.64, 38.05], [-3.93, 3.51, 37.32], [-8.99, 1.64, 36.91], [-7.27, 3.51, 35.59], [-0.58, 3.5, 35.59], [-5.25, 1.64, 35.59], [-2.6, 1.65, 35.59], [-8.99, 1.64, 34.29], [-3.93, 3.51, 33.89], [-1.39, 1.64, 33.1], [-6.46, 1.64, 33.1], [-8.99, 3.5, 32.3], [-3.92, 1.66, 31.92], [-2.23, 3.51, 30.53], [-5.6, 3.52, 30.55], [-0.28, 1.65, 30.61], [-7.59, 1.64, 30.63], [-3.93, 1.61, 29.25], [-8.99, 3.41, 29.1], [-6.53, 1.47, 27.98], [-1.43, 1.47, 27.89], [-3.96, 3.48, 27.28], [-9.01, 1.65, 26.93]], "relaxed_positions_A": [[-1.58, 0.07, 7.41], [-0.71, 4.83, 8.09], [-4.32, 1.16, 8.09], [-5.32, 6.61, 8.36], [-5.19, 2.86, 8.56], [-2.48, 4.57, 8.95], [-2.69, 0.66, 8.7], [-3.49, 6.26, 8.91], [-1.97, 2.45, 9.1], [-1.08, 7.14, 9.9], [-4.1, 3.59, 10.06], [-3.29, 0.89, 10.77], [-1.72, 4.52, 10.88], [-2.57, 2.58, 11.07], [-2.56, 6.35, 11.19], [-5.11, 0.45, 11.45], [-5.09, 4.13, 11.57], [-0.88, 2.24, 11.79], [-4.37, 5.84, 11.86], [-3.54, 3.18, 12.58], [-1.55, 7.0, 12.78], [-0.7, 4.36, 13.49], [-4.22, 0.5, 13.53], [-5.07, 6.08, 13.8], [-5.07, 2.29, 13.88], [-2.53, 3.91, 14.19], [-2.53, 0.12, 14.27], [-3.39, 5.7, 14.55], [-1.83, 1.84, 14.58], [-0.98, 6.65, 15.3], [-4.09, 3.0, 15.49], [-3.23, 0.36, 16.21], [-1.68, 3.95, 16.24], [-2.53, 2.08, 16.52], [-2.53, 5.74, 16.59], [-5.07, 7.36, 16.91], [-5.07, 3.57, 16.98], [-0.85, 1.7, 17.26], [-4.37, 5.29, 17.3], [-3.52, 2.65, 18.01], [-1.55, 6.45, 18.21], [-0.7, 3.81, 18.92], [-4.22, 7.4, 18.96], [-5.07, 5.53, 19.24], [-5.07, 1.74, 19.31], [-2.53, 3.36, 19.63], [-2.53, 7.02, 19.7], [-3.39, 5.15, 19.98], [-1.83, 1.29, 20.01], [-0.99, 6.12, 20.72], [-4.09, 2.46, 20.94], [-3.26, 7.26, 21.67], [-1.7, 3.41, 21.64], [-2.57, 1.54, 21.98], [-2.58, 5.18, 21.99], [-5.1, 6.88, 22.31], [-5.09, 3.03, 22.43], [-0.87, 1.16, 22.7], [-4.42, 4.83, 22.8], [-3.51, 2.08, 23.48], [-1.56, 5.89, 23.58], [-0.63, 3.31, 24.17], [-4.14, 6.72, 25.09], [-5.24, 5.01, 24.66], [-4.83, 1.73, 25.12], [-2.19, 2.56, 25.25], [-2.46, 5.89, 25.18], [-3.37, 4.24, 25.32], [-2.08, 7.12, 26.74], [-0.94, 5.07, 26.0], [-6.65, 0.07, 7.41], [-5.78, 4.83, 8.09], [-9.39, 1.16, 8.09], [-0.25, 6.61, 8.36], [-0.13, 2.86, 8.56], [-7.55, 4.57, 8.95], [-7.76, 0.66, 8.7], [-8.56, 6.26, 8.91], [-7.04, 2.45, 9.1], [-6.15, 7.14, 9.9], [-9.17, 3.59, 10.06], [-8.35, 0.89, 10.77], [-6.78, 4.52, 10.88], [-7.64, 2.58, 11.07], [-7.63, 6.35, 11.19], [-0.04, 0.45, 11.45], [-0.02, 4.13, 11.57], [-5.95, 2.24, 11.79], [-9.44, 5.84, 11.86], [-8.61, 3.18, 12.58], [-6.62, 7.0, 12.78], [-5.77, 4.36, 13.49], [-9.29, 0.5, 13.53], [-10.14, 6.08, 13.8], [-10.14, 2.29, 13.88], [-7.6, 3.91, 14.19], [-7.6, 0.12, 14.27], [-8.46, 5.7, 14.55], [-6.9, 1.84, 14.58], [-6.05, 6.65, 15.3], [-9.16, 3.0, 15.49], [-8.3, 0.36, 16.21], [-6.75, 3.95, 16.24], [-7.6, 2.08, 16.52], [-7.6, 5.74, 16.59], [-10.14, 7.36, 16.91], [-10.14, 3.57, 16.98], [-5.92, 1.7, 17.26], [-9.44, 5.29, 17.3], [-8.59, 2.65, 18.01], [-6.62, 6.45, 18.21], [-5.77, 3.81, 18.92], [-9.29, 7.4, 18.96], [-10.14, 5.53, 19.24], [-10.14, 1.74, 19.31], [-7.6, 3.36, 19.63], [-7.6, 7.02, 19.7], [-8.46, 5.15, 19.98], [-6.9, 1.29, 20.01], [-6.05, 6.09, 20.75], [-9.13, 2.4, 20.9], [-8.26, 7.24, 21.67], [-6.73, 3.44, 21.67], [-7.6, 1.54, 21.96], [-7.52, 5.27, 22.11], [0.02, 6.9, 22.26], [-0.02, 3.01, 22.36], [-5.91, 1.17, 22.67], [-9.35, 4.75, 22.61], [-8.55, 2.12, 23.42], [-6.61, 6.06, 23.97], [-5.89, 3.25, 24.26], [-9.36, 6.91, 24.41], [-10.02, 5.03, 24.41], [-10.2, 1.23, 24.81], [-7.64, 2.76, 25.13], [-7.79, 6.73, 25.57], [-8.44, 4.67, 25.37], [-6.18, 7.13, 26.73], [-5.59, 4.56, 26.45], [-2.04, 7.18, 40.34], [-5.77, 7.18, 40.35], [-0.14, 5.32, 40.6], [-7.66, 5.32, 40.6], [-3.9, 5.32, 39.45], [-8.97, 7.18, 38.99], [-6.43, 5.32, 38.05], [-1.38, 5.32, 38.05], [-3.9, 7.18, 37.32], [-8.97, 5.32, 36.92], [-7.24, 7.18, 35.59], [-0.55, 7.18, 35.59], [-5.22, 5.32, 35.59], [-2.57, 5.32, 35.59], [-8.97, 5.32, 34.29], [-3.9, 7.18, 33.9], [-1.36, 5.32, 33.1], [-6.43, 5.32, 33.1], [-8.97, 7.18, 32.31], [-3.9, 5.3, 31.89], [-2.19, 7.19, 30.61], [-5.61, 7.2, 30.61], [-0.18, 5.32, 30.62], [-7.64, 5.31, 30.63], [-3.84, 5.42, 29.2], [-9.01, 7.23, 29.01], [-6.37, 5.47, 28.14], [-1.31, 5.5, 27.98], [-4.12, 7.38, 27.15], [-8.81, 5.12, 27.28], [-2.04, 3.46, 40.34], [-5.77, 3.46, 40.35], [-0.14, 1.59, 40.6], [-7.66, 1.59, 40.6], [-3.9, 1.59, 39.45], [-8.97, 3.46, 38.99], [-6.43, 1.59, 38.05], [-1.38, 1.59, 38.05], [-3.9, 3.46, 37.32], [-8.97, 1.6, 36.92], [-7.24, 3.46, 35.59], [-0.55, 3.46, 35.59], [-5.22, 1.6, 35.59], [-2.57, 1.6, 35.59], [-8.97, 1.6, 34.29], [-3.9, 3.46, 33.9], [-1.36, 1.59, 33.1], [-6.43, 1.6, 33.1], [-8.97, 3.46, 32.31], [-3.9, 1.62, 31.89], [-2.17, 3.46, 30.52], [-5.58, 3.48, 30.5], [-0.2, 1.58, 30.61], [-7.6, 1.6, 30.63], [-3.88, 1.59, 29.24], [-8.97, 3.37, 29.08], [-6.49, 1.42, 28.03], [-1.4, 1.38, 27.81], [-4.0, 3.48, 27.3], [-8.93, 1.55, 26.92]], "largest_force_eV_per_A": 0.055}, "notes_on_the_results": {"known_limit": "An outer plane is only partly filled on ZnTiO₃(10-14) (which keeps O of a plane of O₂). Such a face's bare levels may be far from a real surface's, and so may the line-up where the crystals hardly bond. The crystals have begun to react or mix, which the values include, where atoms have lost at least half of their shortest bonds to their own crystal and are bonded to the other: 2 O of ZnTiO₃ (from Zn to Hf) and 1 O of ZnTiO₃ (from Ti to Hf). Against measurements of liquid metals on crystals with a gap, this method's works of separation did worse than predicting no change. They are those of ideal, clean faces, and can be many times the measured ones, above all on diamond, SiC and nitrides. Where a line on other endings gives only their values, their warnings weren't printed. Such an ending may have a field, charge in its bands, next to no gap or rearranged atoms, as about half of those in a test of junctions did. Our DFT code often warns that a k-mesh, which is shifted off Γ, lacks the crystal's symmetry. For 107 bulk crystals with that warning, the HSE06 gaps were within 0.1 eV of VASP's. Its effect on the slabs is untested.", "warnings": ["The interface has rearranged, moving an atom of O in ZnTiO₃ by 1.8 Å. The work includes that, and another search could end elsewhere."]}, "run_times": ["structure search with the learned potential PET-MAD and D3 (200 atoms): 878 s on 16 vCPUs (AMD EPYC).", "r²SCAN+rVV10 potentials and edges of a bulk crystal in our DFT code (10 atoms): 10 s on 16 vCPUs (AMD EPYC).", "HSE06 band edges of a bulk crystal in our DFT code (10 atoms): 10 s on 16 vCPUs (AMD EPYC).", "r²SCAN+rVV10 relaxation of a slab in our DFT code, 7 runs (60 to 200 atoms): 87 to 1,136 s each on 16 vCPUs (AMD EPYC, Intel Xeon).", "r²SCAN+rVV10 single point of a slab in our DFT code, 3 runs (200 atoms): 309 to 574 s each on 60 vCPUs (AMD EPYC).", "r²SCAN+rVV10 single point of a slab in our DFT code, 4 runs (60 to 140 atoms): 89 to 143 s each on 16 vCPUs (AMD EPYC, Intel Xeon)."]}